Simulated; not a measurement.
{"title": "Diffusion of Ge through ε-TaN, as an interstitial", "series": ["Ge in conducting nitrides, between the sites", "Guests in ε-TaN, between the sites"], "method": "Plane-wave PAW DFT in our DFT code, in a neutral periodic cell of the ideal crystal, of fixed size, at 0 K, with no zero-point energy or spin–orbit coupling. The learned potentials PET-MAD-S 1.6 and PET-OMat-S 1.0 proposed starting structures, and give none of the values. r²SCAN relaxed them with quicker settings: a 2×2×2 k-mesh, a smearing of 0.2 eV, coarser grids, larger cores for a host's late metals, and plane waves that fade out around 390 eV. r²SCAN's energies are single points at those structures, on a 5×4×4 mesh (interpolated from a coarser one) with that cutoff at 510 eV and a search for lower electronic and magnetic states, and are extrapolated from a smearing of 0.1 eV to none. PBEsol, RPBE and optB86b-vdW gave single points on the coarse mesh, with spin only where r²SCAN has moments and with those structures stretched to each one's own lattice, and take r²SCAN's correction for the mesh. Tantalum has 13 valence electrons.", "search": "As the barrier was high, each potential led a search of its own. In the one that is kept, the potential found 15 forms and tried 96 paths between them. Over both, r²SCAN made 66 relaxations, screened the saddles that could matter by single points, and made 71 climbing-image elastic bands, from bent starts. No saddle's vibrations were calculated. The search lets the guest push out a host atom that stays near, but adds no other defect to the ideal crystal. This is diffusion through the perfect lattice, while in a real film grain boundaries are often much faster.", "definitions": "The migration barrier is the highest saddle of the lowest path found on which the guest can travel without end, over the defect's lowest form. The highest saddle over the guest's own element is the solution energy plus the barrier. The guest comes from diamond-cubic Ge. A relaxation volume is by how much the defect would swell the crystal at a fixed shape (which the bulk modulus also assumes), and directions are on the conventional cell's three axes.", "known_errors": "Interstitials' barriers in compounds haven't been checked against measurements. In tests, a final mesh 1.6 times as dense moved 9 barriers by 0.01 eV on average (0.4% of their size, and 0.03 eV at most), and 21 vacancies' formation energies by 0.03 eV on average (1.4% of their size, and 0.13 eV at most). Cells of twice the size moved 14 barriers by 0.09 eV on average (3.0% of their size, and 0.39 eV at most), and 12 vacancies' formation energies by 0.07 eV on average (2.3% of their size, and 0.29 eV at most). VASP in our DFT code's place moved 7 barriers by 0.01 eV on average (0.3% of their size, and 0.02 eV at most), and 4 vacancies' formation energies by 0.01 eV on average (0.3% of their size, and 0.02 eV at most). The search can miss a lower path or form. Of 53 routes that a test searched again, twice as hard and with other potentials, 4 ended with a saddle or a resting form over 0.1 eV lower, and 2 with one that much higher, by up to 23% of the barrier. ", "host": {"name": "ε-TaN", "structure": "the hexagonal ε phase", "space_group": "P-62m (189)", "r²SCAN lattice constants, Å": [5.201, 5.201, 2.909], "r²SCAN bulk modulus, GPa": 324, "supercell": "270 sites, at least 14.55 Å from their images", "formation energy, eV per atom": {"r²SCAN": -1.35, "PBEsol": -1.34, "RPBE": -0.98, "optB86b-vdW": -1.34}, "r²SCAN mean Bader charges, e": {"Ta": 1.72, "N": -1.72}, "r²SCAN chemical potentials, in eV from the pure elements'": {"Ta-rich": {"Ta": 0.0, "N": -2.7}, "N-rich": {"Ta": -2.7, "N": 0.0}}}, "values": {"migration barrier, eV": {"r²SCAN": 4.07, "PBEsol": 3.89, "RPBE": 3.66, "optB86b-vdW": 3.83}, "solution energy, eV": {"r²SCAN": 7.68, "PBEsol": 7.43, "RPBE": 7.28, "optB86b-vdW": 7.36}, "highest saddle over the guest's own element, eV": {"r²SCAN": 11.75, "PBEsol": 11.32, "RPBE": 10.94, "optB86b-vdW": 11.2}, "directions": "That barrier is for travel along [0 0 1] or any equivalent.", "migration barrier in all three dimensions (an upper bound), eV": {"r²SCAN": 4.24, "PBEsol": 4.02, "RPBE": 3.9, "optB86b-vdW": 3.95}, "with the guest never resting on a host atom's site": {"lowest such form over the lowest of all, eV": {"r²SCAN": 2.54, "PBEsol": 2.23, "RPBE": 2.41, "optB86b-vdW": 2.21}, "migration barrier from that form, eV": {"r²SCAN": 1.7, "PBEsol": 1.79, "RPBE": 1.49, "optB86b-vdW": 1.74}}, "agreement": "r²SCAN, PBEsol, RPBE and optB86b-vdW put the migration barrier from 3.66 to 4.07 eV, a spread of 10% of r²SCAN's value."}, "rates": {"about": "Each is log₁₀ of a rate in s⁻¹, as ν exp(−E/kT) with that functional's energy. ν is 8.7 THz, the frequency in a sine-shaped well of the limiting hop's r²SCAN height, length and mass. That leaves out the entropy and the number of equivalent hops, which can add two or more decades, and an error of 0.1 eV is 0.75 decades at 400 °C.", "one interstitial's passages over the highest saddle": {"100 °C": {"r²SCAN": -42.0, "PBEsol": -39.7, "RPBE": -36.5, "optB86b-vdW": -38.8}, "400 °C": {"r²SCAN": -17.5, "PBEsol": -16.2, "RPBE": -14.5, "optB86b-vdW": -15.8}, "800 °C": {"r²SCAN": -6.2, "PBEsol": -5.4, "RPBE": -4.3, "optB86b-vdW": -5.1}}}, "the lowest form, in r²SCAN": {"form": "The guest is on a site of N, 0.11 Å from its centre. An atom of N (2.2 Å from the guest) lies off the sites, 2.02 Å from an atom of Ta.", "guest's nearest atoms' distances, Å": {"N": [2.21, 2.82], "Ta": [2.32, 2.37, 2.37, 2.37, 2.4]}, "guest's Bader charge, e": -0.74, "guest's Bader volume, Å³": 14.6, "guest's moment, μB": 0.0, "relaxation volume, Å³": 20.3, "atoms around the guest (x y z from it, Å)": "N 1.62 -0.54 -1.41; Ta 1.18 -2.00 0.02; Ta -1.81 -0.18 1.51; Ta 1.10 1.47 1.50; Ta -1.78 -0.18 -1.56; Ta 1.07 1.49 -1.54; N -2.26 -1.70 -0.02; N 2.66 1.17 0.03; N -0.05 0.12 2.91; N -2.72 1.08 -0.02; N 0.46 2.91 -0.02; N -0.12 0.13 -3.01; Ta -1.60 2.80 -0.02; Ta 0.98 -1.66 2.88"}, "the highest saddle, in r²SCAN": {"on a hop in which": "an atom of N moves 2.16 Å and the guest moves 1.64 Å", "guest's nearest atoms' distances, Å": {"N": [1.84, 2.13], "Ta": [2.31]}, "guest's Bader charge, e": -0.07, "guest's Bader volume, Å³": 13.7, "guest's moment, μB": 0.02, "relaxation volume, Å³": 24.4, "atoms around the guest (x y z from it, Å)": "N 0.18 -0.28 -1.81; N 0.13 -0.73 1.99; Ta -2.26 -0.41 0.31; Ta 1.23 1.36 -1.55; Ta 1.12 -2.10 0.40; Ta 1.11 1.11 1.87; N -2.24 1.13 -1.26; N -2.22 1.10 1.77; Ta -1.63 2.56 0.24; N -0.03 2.91 -1.24; Ta -1.65 -0.38 -2.70; N 2.60 -1.64 -1.18; N -0.01 2.82 1.70; N -2.70 -1.69 -1.28; Ta 1.05 -1.90 -2.68"}, "path": {"about": "Energies here are r²SCAN's with the quicker settings, over form A, which is the lowest with the final ones. These hops can be repeated without end, and each round advances the guest by 2.91 Å along [0 0 1] on average.", "forms": {"A": {"energy, eV": 0.0, "form": "The guest is on a site of N, 0.11 Å from its centre. An atom of N (2.2 Å from the guest) lies off the sites, 2.02 Å from an atom of Ta."}, "B": {"energy, eV": 1.39, "form": "The guest is on a site of N, 0.47 Å from its centre. Empty or shared sites: Ta (1.6 Å from the guest), N (3.2 Å from the guest). An atom of N lies off the sites, 1.97 Å from the guest. An atom of N lies off the sites, 1.97 Å from the guest. An atom of Ta (2.5 Å from the guest) lies off the sites, 2.07 Å from an atom of N."}, "C": {"energy, eV": 3.32, "form": "The guest lies off the sites, 1.22 Å from the nearest. Empty or shared site: Ta (1.2 Å from the guest). An atom of Ta (2.3 Å from the guest) lies off the sites, 2.12 Å from an atom of N."}}, "hops": [{"from": "A", "to": "B", "in which": "an atom of N moves 2.32 Å", "top, eV": 3.47}, {"from": "B", "to": "A", "in which": "an atom of N moves 2.32 Å", "top, eV": 3.47}, {"from": "A", "to": "C", "in which": "an atom of N moves 2.16 Å and the guest moves 1.64 Å", "top, eV": 4.05}, {"from": "C", "to": "A", "in which": "an atom of N moves 2.16 Å and the guest moves 1.64 Å", "top, eV": 4.05}]}, "run_times": ["r²SCAN relaxation of the perfect supercell, in our DFT code (270 atoms): 568 s on 16 vCPUs (AMD EPYC).", "r²SCAN single points at the full cutoff, on the fine mesh with a search for lower electronic states, and on the coarse mesh, in our DFT code (270 atoms): 63 s on one H200.", "single points in PBEsol, RPBE, optB86b-vdW, in our DFT code (270 atoms): 1,193 s on 8 vCPUs (AMD EPYC).", "relaxations of a reference crystal or molecule in each functional, in our DFT code, 8 runs (1 to 8 atoms): 5 to 84 s each on 8 vCPUs (AMD EPYC, Intel Xeon).", "a search for forms and paths with the learned potential PET-OMat-S 1.0, which only proposes structures, 2 runs (271 atoms): 3,919 to 5,230 s each on 8 vCPUs (AMD EPYC).", "a stretch of the search for the lowest path, which is many r²SCAN relaxations and elastic bands, in our DFT code, 5 runs (271 atoms): 2,743 to 7,542 s each on 16 vCPUs (AMD EPYC, Intel Xeon).", "a stretch of the search for the lowest path, which is many r²SCAN relaxations and elastic bands, in our DFT code, 4 runs (271 atoms): 5 to 2,767 s each on one H100.", "a search for forms and paths with the learned potential PET-MAD-S 1.6, which only proposes structures (271 atoms): 10,627 s on 16 vCPUs (AMD EPYC).", "r²SCAN single points at the full cutoff, on the fine mesh with a search for lower electronic states, and on the coarse mesh, in our DFT code, 7 runs (271 atoms): 79 to 177 s each on one H100.", "single points in PBEsol, RPBE, optB86b-vdW, in our DFT code (271 atoms): 172 s on one H100."]}